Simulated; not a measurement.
{"formula": "Mn2Pd9Al", "space_group": "P4/mmm", "property": "altermagnetism and spin splitting", "method": {"name": "r²SCAN", "program": "dft", "known_error": "Its classing of a given order agreed with a second analysis for all 137 antiferromagnets in our tests, so it is as sure as the calculated order and structure."}, "notes": ["The remaining notes are on the crystal's structure and ground state.", "r²SCAN can give a metal moments that are too large, or that the real one lacks, and can choose the wrong order."], "caution": "The crystal's structure or ground state is in some doubt; see the notes after the results.", "structure": {"cell": {"a": 3.901, "c": 11.601}, "sites": [["Mn", "2g", 0, 0, 0.3318], ["Pd", "1c", 0.5, 0.5, 0], ["Pd", "2e", 0, 0.5, 0.5], ["Pd", "2h", 0.5, 0.5, 0.332], ["Pd", "4i", 0, 0.5, 0.1632], ["Al", "1a", 0, 0, 0]], "relaxed_in": "r²SCAN", "starting_structure": "a guess, made by putting other elements into a known structure and scaling its cell"}, "values": {"is_altermagnet": false, "largest_spin_moment_within_a_sphere_μB": 4.17}, "ground_state": {"method": "r²SCAN", "program": "dft", "energy_above_hull_meV_per_atom": 17, "magnetic_order": "antiferromagnetic", "kind_of_order_is_decided_in_this_method": false}, "notes_on_the_results": {"notes": ["In the calculated order, spins are parallel out to 6.76 Å, and opposed in all of the Mn–Mn pairs at 7.70 Å and in none at 7.80 Å. The real crystal's pattern can be another.", "It isn't an altermagnet, since a translation takes one spin's atoms to the other's, which makes the two spins' bands the same at every k-point. None of the orders that were searched is one.", "The remaining notes are on the crystal's structure and ground state.", "The magnetic order is undecided, since the lowest states are too close to rank with confidence."]}}